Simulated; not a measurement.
{"formula": "MnFe3Te4", "space_group": "Cm", "property": "effective masses", "method": {"name": "r²SCAN without spin–orbit coupling or phonons, as the bare bands' conductivity masses, averaged over each edge's carriers at 300 K", "program": "The DFT code and BoltzTraP2 26.3.1", "known_error": "We have no test on magnets, whose masses depend strongly on the functional."}, "notes": ["A carrier's mass is the harmonic mean over directions.", "The distance to the next band is the least at one k-point, among the states within 0.1 eV of the edge.", "The moments are held in their order, which a real crystal may have lost at 300 K. Another order, even of nearly the same energy, can halve or double a heavy mass.", "The remaining notes are on the crystal's structure and ground state.", "r²SCAN's large moments can open a gap in a chalcogenide or pnictide of Fe, Co or Ni that is really a metal, as FeSe is, though a real gap may also be over twice as wide.", "r²SCAN can choose the wrong magnetic order, or give one to a crystal that really has none."], "caution": "Some of these results are doubtful; see the notes after them.", "values": {"electron_mass_mₑ": 2.6, "electron_masses_by_direction_mₑ": {"normal to the ab plane": 1.2, "along b": 4.2, "along a": 17}, "electron_density_of_states_mass_mₑ": 3.5, "effective_density_of_conduction_states_at_300_K_per_cm3": 1.7e+20, "distance_to_the_next_conduction_band_of_its_spin_eV": 0.12, "hole_mass_mₑ": 2.0, "hole_masses_by_direction_mₑ": {"along b": 0.94, "normal to the ab plane": 2.7, "along a": 18}, "hole_density_of_states_mass_mₑ": 3.3, "effective_density_of_valence_states_at_300_K_per_cm3": 1.5e+20, "distance_to_the_next_valence_band_of_its_spin_eV": 0.29}, "structure": {"cell": {"a": 8.335, "b": 8.451, "c": 6.155, "beta": 91.94}, "sites": [["Mn", "2a", 0, 0, 0], ["Fe", "2a", 0.0187, 0, 0.5086], ["Fe", "4b", 0.2696, 0.2561, 0.0052], ["Te", "2a", 0.2694, 0, 0.2554], ["Te", "2a", 0.7511, 0, 0.2734], ["Te", "4b", 0.0135, 0.2598, 0.742]], "relaxed_in": "r²SCAN", "starting_structure": "a guess, made by putting other elements into a known structure and scaling its cell"}, "ground_state": {"method": "r²SCAN", "program": "dft", "energy_above_hull_meV_per_atom": 102, "magnetic_order": "antiferromagnetic", "kind_of_order_is_decided_in_this_method": false}, "notes_on_the_results": {"notes": ["The gap of these bands, 0.23 eV, is well under HSE06's, 1.34, but HSE06 can overstate the gaps of such compounds, so either may be the nearer.", "The real crystal may be a metal, without these band edges.", "The magnetic cell is twice as large as the crystal's primitive cell. That folds the bands, so the next band can be the same one, brought from another wavevector.", "The remaining notes are on the crystal's structure and ground state.", "The crystal's relaxation began in space group P-43m with 8 atoms in the primitive cell, and didn't keep that symmetry.", "The magnetic order is undecided, since the states that were compared may fill their orbitals differently."]}, "run_times": {"this_property": ["r²SCAN single point with band energies, 5 runs (16 atoms, 96 k-points, spin-polarised): from 85 s (bands at 42 k-points) to 3.6 min (bands at 320 k-points) on 16 vCPUs (AMD EPYC), summing to 13 min.", "BoltzTraP2, band interpolation and Boltzmann transport (16 atoms, 14 bands, 529 irreducible k-points): 7 s on 4 vCPUs (AMD EPYC).", "Together these used 3.6 vCPU-hours."]}}